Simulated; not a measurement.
{"formula": "Nb2VS4", "space_group": "C2/m", "property": "orbital make-up of the electronic states", "method": {"name": "r²SCAN, with Löwdin's projections of the states", "program": "our DFT code", "known_error": "In our tests on 61 crystals, our DFT code and VASP agreed within 0.05 eV on a centre and 1 point on a share nine times in ten, but another choice of orbitals often changes a share by 10 to 60% of itself, and typically moves a centre by 0.1 eV, or by 0.3 for an early metal's d and 0.7 for a metal's p."}, "notes": ["Our DFT code projects the states on free atoms' orbitals, made orthogonal by Löwdin's method, and our own script averages over energy, so counts and shares are approximate.", "A shell's centre is the mean energy of the middle 80% of its filled states, over all its element's atoms, and its marks are the means around their 10% and 90% points. Its count includes its share of the bonds, so a formally empty shell has one too.", "Energies are from the Fermi level, and states are counted down to −17 eV. A shell may have gaps between its marks, so its centre is a mean and needn't be a level. Weight in a distant band can pull a mark far out, and the centre too.", "Densities of states are of both spins, and are converged to about 5%, except beside narrow peaks and in dips. Those at the Fermi level are averaged over about 0.1 eV, so beside a steep edge they take in its tail.", "The rest of the states lies in shells that aren't named, such as most elements' outer s, or in no orbital, as between the atoms. Most metals' empty p shells aren't projected on, so their neighbours' counts and shares take in part of that weight.", "The remaining notes are on the crystal's structure and ground state.", "Without a U, r²SCAN can turn an insulating sulfide or selenide with moments into a metal, as r²SCAN did GaV₄S₈ in our tests, though most such metals had no gap in HSE06 either.", "r²SCAN can give a metal moments that are too large, or that the real one lacks, and can choose the wrong order."], "structure": {"cell": {"a": 13.129, "b": 3.4, "c": 6.041, "beta": 115.59}, "sites": [["Nb", "4i", 0.2588, 0, 0.3161], ["V", "2a", 0, 0, 0], ["S", "4i", 0.1046, 0, 0.4435], ["S", "4i", 0.3644, 0, 0.021]], "relaxed_in": "r²SCAN", "starting_structure": "a guess, made by putting other elements into another crystal's structure, and relaxing or resizing it with learned potentials"}, "values": {"filled_shells": {"Nb 4d": {"electrons_per_atom": 4.1, "centre_eV": -3.16, "lower_mark_eV": null, "upper_mark_eV": -0.5}, "V 3d": {"electrons_per_atom": 3.7, "centre_eV": -2.14, "lower_mark_eV": -5.7, "upper_mark_eV": -0.7}, "S 3p": {"electrons_per_atom": 4.5, "centre_eV": -4.36, "lower_mark_eV": -6.2, "upper_mark_eV": -2.4}}, "states_at_the_fermi_level_per_eV_per_atom": 0.25, "mean_states_per_eV_per_atom_in_ranges_from_the_fermi_level": {"−1.5 to 0 eV": 0.6, "−0.3 to 0 eV": 0.33, "0 to 0.3 eV": 0.33, "0 to 1.5 eV": 0.37}, "shares_at_the_fermi_level_percent": {"Nb 4d": 50, "V 3d": 29, "S 3p": 17, "the rest": 4}, "states_at_the_fermi_level_per_eV_per_atom_of_its_element": {"Nb 4d": 0.43, "V 3d": 0.5, "S 3p": 0.073}}, "ground_state": {"method": "r²SCAN", "program": "our DFT code", "energy_above_hull_meV_per_atom": 33, "magnetic_order": "antiferromagnetic"}, "notes_on_the_results": {"notes": ["Part of Nb 4d lies far down, among the s bands, which pull its lower mark down to −8.9 eV, so that isn't given as a value.", "Within 1.5 eV of the Fermi level the density of states, per eV and atom and averaged over about 0.1 eV, is highest (1.05) at −1.05 eV. It stays above half of that from −1.58 to −0.73 eV, which reaches beyond those 1.5 eV. Within 1.5 eV of the Fermi level it is lowest (0.17) at +0.55 eV."]}, "run_times": {"this_property": ["Our DFT code, r²SCAN single point with density of states (14 atoms, 252 k-points, 1,320-point k-mesh for the density of states, spin-polarised): 95 s on 16 vCPUs (AMD EPYC)."]}}